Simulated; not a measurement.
{"material": "amorphous Si₆₉Al₃₁ oxynitride with 26% N", "family": "silicate, aluminate and oxynitride glasses", "design": {"Al": 31, "Mg": 0, "Sr": 0, "La": 0, "Y": 0, "Sc": 0, "Ta": 0, "Ti": 0, "nitrogen": 26}, "nominal_atomic_percent": {"Si": 26.21, "Al": 11.78, "O": 45.89, "N": 16.12}, "method": "One small cell of this glass, which a learned potential quenched from the melt. r²SCAN in the DFT code relaxed the atoms without spin, in a cell whose volume the potential had set, and HSE06 was run on the result. A gap lies between a cell's highest filled and lowest empty levels at Γ, so tail and defect states count. The formation energy is from the elements' crystals and O₂ and N₂ molecules, with no correction. The quench is many orders of magnitude faster than any real melt's, and the glass has no hydrogen or pores, so a deposited film may be denser or lighter. This composition may crystallise, unmix or lose nitrogen when it is really melted.", "check_against_measurements": "None of these values has been checked against measurements.", "atoms_in_the_cell": {"Al": 9, "N": 13, "O": 36, "Si": 21}, "shows_crystalline_order": false, "formation_energy_ev_per_atom": -2.404, "r2scan_gap_ev": 3.44, "hse06_gap_ev": 4.36, "relaxation": {"converged": true, "steps": 7, "energy_change_ev": -0.09, "largest_force_left_ev_per_angstrom": 0.02}, "structure_from_the_learned_potential": {"cubic_cell_side_angstrom": 10.017, "positions_angstrom": {"Al": [[7.838, 7.981, 1.133], [7.131, 2.298, 4.453], [2.277, 6.174, 7.97], [0.838, 8.937, 2.341], [5.094, 2.316, 1.767], [5.819, 9.7, 3.265], [2.206, 9.271, 9.14], [7.077, 8.261, 8.592], [3.824, 7.025, 2.51]], "N": [[8.673, 7.736, 9.369], [3.7, 5.928, 6.826], [8.569, 1.957, 0.936], [1.084, 2.823, 4.372], [2.174, 0.556, 7.774], [7.476, 6.295, 1.998], [6.463, 3.621, 1.055], [3.414, 2.392, 2.69], [9.13, 4.402, 6.005], [6.104, 7.405, 7.259], [9.995, 5.376, 3.33], [6.37, 8.504, 0.188], [4.722, 5.762, 1.445]], "O": [[1.602, 5.342, 5.451], [4.622, 8.67, 2.318], [9.347, 7.819, 2.555], [9.604, 0.1, 1.75], [7.203, 3.99, 4.153], [8.689, 1.459, 3.808], [3.18, 1.35, 5.281], [0.974, 0.005, 3.79], [3.791, 3.398, 0.4], [6.045, 9.09, 4.862], [3.752, 8.787, 9.713], [1.96, 7.307, 2.291], [1.413, 7.699, 8.613], [6.857, 2.062, 8.805], [1.395, 9.726, 0.622], [2.794, 5.582, 9.483], [7.362, 9.546, 2.392], [2.058, 4.615, 1.944], [8.554, 3.944, 8.92], [1.276, 2.328, 0.787], [0.39, 5.624, 8.099], [6.627, 9.782, 7.435], [3.759, 6.452, 4.138], [4.706, 1.587, 7.422], [10.01, 0.999, 6.125], [6.084, 1.523, 3.242], [5.069, 0.789, 0.94], [4.11, 9.223, 6.546], [5.311, 5.156, 8.831], [0.728, 3.024, 7.643], [6.376, 4.964, 6.449], [6.966, 1.943, 6.102], [7.931, 6.447, 4.693], [3.646, 3.898, 4.927], [9.874, 0.92, 8.89], [0.337, 6.124, 0.636]], "Si": [[0.287, 1.264, 4.533], [4.961, 9.225, 0.644], [4.173, 4.996, 10.009], [6.311, 5.207, 1.589], [2.513, 3.121, 1.464], [3.503, 0.713, 6.749], [2.868, 2.612, 4.28], [1.06, 5.869, 2.055], [5.668, 8.771, 6.383], [9.609, 4.192, 7.681], [0.052, 6.884, 9.245], [0.205, 1.094, 0.482], [5.345, 5.89, 7.342], [7.595, 4.982, 5.386], [0.706, 1.372, 7.566], [3.251, 5.445, 5.269], [6.318, 1.427, 7.454], [7.628, 2.952, 9.933], [8.267, 0.897, 2.224], [8.649, 6.451, 3.221], [0.416, 4.429, 4.758]]}}, "structure_relaxed_by_dft": {"cubic_cell_side_angstrom": 10.017, "positions_angstrom": {"Al": [[7.819, 7.964, 1.102], [7.132, 2.313, 4.464], [2.286, 6.156, 7.967], [0.817, 8.951, 2.353], [5.079, 2.318, 1.73], [5.827, 9.697, 3.261], [2.199, 9.263, 9.141], [7.086, 8.266, 8.588], [3.829, 7.027, 2.521]], "N": [[8.685, 7.736, 9.369], [3.706, 5.913, 6.826], [8.559, 1.959, 0.918], [1.1, 2.828, 4.388], [2.165, 0.555, 7.787], [7.474, 6.303, 1.999], [6.444, 3.642, 1.029], [3.424, 2.39, 2.696], [9.138, 4.409, 5.994], [6.094, 7.409, 7.271], [9.993, 5.38, 3.322], [6.348, 8.481, 0.168], [4.727, 5.77, 1.432]], "O": [[1.616, 5.36, 5.409], [4.639, 8.669, 2.306], [9.355, 7.821, 2.555], [9.611, 0.149, 1.792], [7.193, 4.007, 4.152], [8.694, 1.481, 3.821], [3.179, 1.333, 5.284], [0.991, 0.013, 3.813], [3.785, 3.375, 0.401], [6.021, 9.105, 4.865], [3.737, 8.787, 9.718], [1.969, 7.295, 2.3], [1.428, 7.676, 8.608], [6.83, 2.058, 8.819], [1.364, 9.714, 0.613], [2.805, 5.562, 9.479], [7.36, 9.542, 2.375], [2.075, 4.609, 1.963], [8.534, 3.942, 8.895], [1.259, 2.311, 0.823], [0.4, 5.605, 8.098], [6.611, 9.795, 7.437], [3.823, 6.427, 4.137], [4.695, 1.591, 7.41], [10.015, 1.012, 6.13], [6.133, 1.536, 3.209], [5.079, 0.784, 0.93], [4.104, 9.215, 6.577], [5.324, 5.171, 8.84], [0.733, 3.023, 7.647], [6.386, 4.966, 6.448], [6.971, 1.981, 6.118], [7.926, 6.452, 4.682], [3.654, 3.886, 4.925], [9.856, 0.928, 8.897], [0.342, 6.115, 0.634]], "Si": [[0.287, 1.271, 4.54], [4.958, 9.221, 0.631], [4.178, 4.975, 10.008], [6.306, 5.219, 1.596], [2.507, 3.11, 1.472], [3.497, 0.7, 6.756], [2.878, 2.601, 4.294], [1.068, 5.859, 2.048], [5.66, 8.775, 6.396], [9.606, 4.178, 7.672], [0.059, 6.878, 9.239], [0.175, 1.095, 0.5], [5.353, 5.887, 7.351], [7.598, 4.994, 5.38], [0.701, 1.371, 7.581], [3.266, 5.433, 5.263], [6.303, 1.435, 7.455], [7.615, 2.956, 9.927], [8.237, 0.914, 2.24], [8.655, 6.458, 3.213], [0.428, 4.436, 4.751]]}}, "run_times": ["a learned potential's quench at 7 K/ps in LAMMPS, 4 melts to a run, 4 runs (400 to 403 atoms): 3,716 to 5,460 s each on 4 vCPUs (AMD EPYC).", "a learned potential's quench of 6 small cells in LAMMPS (79 atoms): 296 s on 4 vCPUs (Intel Xeon).", "r²SCAN relaxation, 6 runs (79 atoms): 13 to 44 s each on 16 vCPUs (AMD EPYC, Intel Xeon).", "r²SCAN single point, 6 runs (79 atoms): 6 to 12 s each on 16 vCPUs (AMD EPYC, Intel Xeon).", "HSE06 single point, 6 runs (79 atoms): 11 to 38 s each on 16 vCPUs (AMD EPYC, Intel Xeon)."]}